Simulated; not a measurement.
{"material": "amorphous Al₅₁Si₄₉ oxynitride with 39% N", "family": "silicate, aluminate and oxynitride glasses", "design": {"Al": 51, "Mg": 0, "Sr": 0, "La": 0, "Y": 0, "Sc": 0, "Ta": 0, "Ti": 0, "nitrogen": 39}, "nominal_atomic_percent": {"Al": 20.73, "Si": 19.92, "O": 36.21, "N": 23.15}, "method": "One small cell of this glass, which a learned potential quenched from the melt. r²SCAN in the DFT code relaxed the atoms without spin, in a cell whose volume the potential had set, and HSE06 was run on the result. A gap lies between a cell's highest filled and lowest empty levels at Γ, so tail and defect states count. The formation energy is from the elements' crystals and O₂ and N₂ molecules, with no correction. The quench is many orders of magnitude faster than any real melt's, and the glass has no hydrogen or pores, so a deposited film may be denser or lighter. This composition may crystallise, unmix or lose nitrogen when it is really melted.", "check_against_measurements": "None of these values has been checked against measurements.", "atoms_in_the_cell": {"Al": 17, "N": 19, "O": 29, "Si": 16}, "shows_crystalline_order": false, "formation_energy_ev_per_atom": -2.193, "r2scan_gap_ev": 3.047, "hse06_gap_ev": 3.978, "relaxation": {"converged": true, "steps": 5, "energy_change_ev": -0.09, "largest_force_left_ev_per_angstrom": 0.041}, "structure_from_the_learned_potential": {"cubic_cell_side_angstrom": 9.865, "positions_angstrom": {"Al": [[7.936, 7.704, 5.367], [5.341, 9.502, 4.147], [5.565, 0.145, 9.333], [2.098, 3.449, 7.692], [2.452, 4.067, 3.24], [1.272, 2.735, 0.678], [6.092, 5.59, 7.745], [3.498, 8.116, 9.808], [4.983, 6.849, 3.722], [3.338, 5.002, 0.189], [8.488, 7.545, 0.779], [9.22, 4.905, 4.107], [1.235, 8.846, 5.992], [5.85, 8.041, 6.759], [1.032, 1.456, 3.565], [0.073, 0.041, 8.798], [6.254, 3.45, 9.335]], "N": [[3.272, 3.111, 4.805], [2.279, 7.315, 6.193], [2.962, 1.925, 7.264], [7.194, 1.939, 6.073], [1.357, 2.863, 2.45], [8.661, 8.705, 2.227], [7.346, 6.982, 7.208], [5.6, 4.437, 6.27], [3.674, 5.757, 4.478], [5.169, 4.996, 9.479], [2.188, 8.186, 1.145], [6.007, 7.894, 4.914], [0.078, 6.557, 1.509], [3.805, 9.736, 9.088], [2.463, 6.574, 9.078], [7.482, 4.031, 8.008], [1.377, 7.857, 3.805], [9.6, 8.096, 9.194], [6.76, 0.643, 3.456]], "O": [[3.027, 4.85, 6.975], [8.555, 0.854, 8.237], [0.375, 3.388, 7.548], [8.29, 4.392, 5.45], [9.573, 5.713, 8.355], [1.735, 0.687, 5.206], [6.242, 9.523, 7.662], [9.617, 7.772, 6.438], [1.43, 9.582, 7.64], [5.068, 7.596, 0.314], [5.771, 6.116, 2.358], [6.896, 3.295, 1.029], [2.139, 0.392, 2.737], [8.693, 4.053, 2.736], [1.322, 1.207, 9.509], [9.277, 1.553, 4.203], [6.089, 1.793, 8.676], [4.367, 0.534, 5.277], [8.657, 1.485, 1.58], [8.171, 9.454, 5.503], [7.337, 6.414, 0.221], [1.16, 5.172, 4.313], [6.675, 9.755, 0.779], [3.094, 4.988, 1.877], [9.428, 3.504, 0.158], [4.654, 6.899, 7.456], [4.065, 8.44, 3.21], [8.811, 6.705, 4.076], [2.35, 3.665, 9.444]], "Si": [[7.135, 3.659, 6.273], [8.396, 3.116, 1.509], [9.712, 7.533, 2.907], [1.1, 7.205, 0.31], [8.959, 7.13, 7.805], [2.476, 8.72, 2.699], [2.118, 6.5, 4.71], [9.147, 4.142, 8.438], [3.155, 1.56, 5.591], [2.576, 0.724, 8.381], [5.821, 6.23, 0.754], [7.142, 1.072, 7.533], [3.027, 6.5, 7.427], [7.655, 0.225, 2.042], [7.885, 0.992, 4.747], [4.068, 4.435, 5.542]]}}, "structure_relaxed_by_dft": {"cubic_cell_side_angstrom": 9.865, "positions_angstrom": {"Al": [[7.939, 7.704, 5.361], [5.336, 9.51, 4.147], [5.57, 0.145, 9.344], [2.096, 3.445, 7.691], [2.478, 4.098, 3.222], [1.271, 2.746, 0.694], [6.088, 5.586, 7.751], [3.512, 8.119, 9.834], [4.984, 6.844, 3.716], [3.344, 5.011, 0.189], [8.493, 7.537, 0.788], [9.198, 4.91, 4.089], [1.236, 8.849, 5.985], [5.847, 8.036, 6.743], [1.036, 1.471, 3.557], [0.069, 0.042, 8.802], [6.255, 3.436, 9.325]], "N": [[3.268, 3.101, 4.81], [2.281, 7.32, 6.187], [2.982, 1.922, 7.291], [7.183, 1.934, 6.061], [1.376, 2.885, 2.458], [8.671, 8.712, 2.221], [7.35, 6.973, 7.191], [5.597, 4.446, 6.262], [3.663, 5.742, 4.454], [5.176, 4.985, 9.475], [2.186, 8.201, 1.151], [6.012, 7.896, 4.909], [0.08, 6.552, 1.505], [3.81, 9.742, 9.11], [2.486, 6.582, 9.093], [7.479, 4.024, 8.0], [1.379, 7.855, 3.799], [9.598, 8.09, 9.199], [6.762, 0.64, 3.459]], "O": [[3.031, 4.858, 6.978], [8.543, 0.845, 8.236], [0.377, 3.391, 7.528], [8.273, 4.394, 5.437], [9.567, 5.709, 8.33], [1.74, 0.684, 5.223], [6.24, 9.51, 7.666], [9.621, 7.779, 6.44], [1.437, 9.568, 7.656], [5.06, 7.565, 0.356], [5.805, 6.108, 2.376], [6.877, 3.29, 1.019], [2.141, 0.398, 2.743], [8.646, 4.068, 2.721], [1.322, 1.205, 9.514], [9.28, 1.547, 4.198], [6.075, 1.785, 8.662], [4.366, 0.519, 5.299], [8.652, 1.494, 1.578], [8.181, 9.451, 5.506], [7.337, 6.419, 0.211], [1.14, 5.173, 4.32], [6.678, 9.745, 0.784], [3.108, 5.035, 1.865], [9.424, 3.511, 0.152], [4.647, 6.905, 7.457], [4.068, 8.439, 3.201], [8.799, 6.717, 4.057], [2.345, 3.676, 9.444]], "Si": [[7.129, 3.654, 6.271], [8.376, 3.116, 1.503], [9.721, 7.531, 2.901], [1.114, 7.207, 0.326], [8.962, 7.137, 7.804], [2.479, 8.734, 2.707], [2.108, 6.491, 4.705], [9.148, 4.135, 8.43], [3.162, 1.553, 5.612], [2.573, 0.718, 8.397], [5.84, 6.206, 0.772], [7.13, 1.063, 7.517], [3.017, 6.504, 7.438], [7.654, 0.234, 2.05], [7.886, 0.985, 4.74], [4.063, 4.428, 5.53]]}}, "run_times": ["a learned potential's quench at 7 K/ps in LAMMPS, 4 melts to a run, 4 runs (401 atoms): 5,328 to 5,451 s each on 4 vCPUs (AMD EPYC).", "a learned potential's quench of 6 small cells in LAMMPS (81 atoms): 319 s on 4 vCPUs (AMD EPYC).", "r²SCAN relaxation, 6 runs (79 to 81 atoms): 11 to 46 s each on 16 vCPUs (AMD EPYC, Intel Xeon).", "r²SCAN single point, 6 runs (79 to 81 atoms): 6 to 19 s each on 16 vCPUs (AMD EPYC, Intel Xeon).", "HSE06 single point, 6 runs (79 to 81 atoms): 14 to 36 s each on 16 vCPUs (AMD EPYC, Intel Xeon)."]}